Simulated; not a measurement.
{"property": "nucleation of a metal on a surface: a small cluster, flat against heaped", "metal": "Sb", "atoms": 5, "substrate": "bare rutile TiO₂(110)", "series": ["Sb clusters on bare rutile TiO₂(110), by the number of atoms", "Clusters of 5 atoms on bare rutile TiO₂(110), by the metal", "Clusters of 5 Sb atoms, by the substrate"], "slab": "The slab was cut from the bulk crystal, with 3 trilayers, of which the lowest is held. Its back has split water, which stands in for the crystal below. Its cell has 126 atoms. Binding on this face swings with the number of layers. The slab's highest filled level lies in its lower half, about 0.3 eV inside the upper half's gap.", "method": "Plane-wave PAW DFT, with a dipole correction, a 2×2 k-mesh and 0.03 eV of Gaussian smearing, from which the energies are extrapolated to none. r²SCAN+rVV10 (cutoff 570 eV) chose the structures. PBEsol (510 eV) and rev-vdW-DF2 (510 eV) relaxed those again wherever they give a value, with no wider search. All are on r²SCAN+rVV10's lattice. In the DFT code each final energy had a search for lower electronic states with collinear spins, which doesn't try every magnetic order. There is no spin–orbit, zero-point or thermal term, and no vibrations were calculated. The free atom is in each method's lowest state, which needn't be the real atom's.", "search": "The learned potentials PET-MAD-S v1.6.0 and PET-OMat-S v1.0.0 (with D3) and a third one relaxed 530 random, grown and altered starts, and any that split or came within 4.3 Å of its periodic image was dropped. r²SCAN+rVV10 at 450 eV on a 1×1 k-mesh shifted off Γ began to relax 23 of their low structures, and went on with 3, of which 2 had the full settings. A potential also chose some of the relaxations' steps, but every structure here ends on DFT's own forces (at most 0.06 eV/Å, or 0.08 in the other relaxed methods).", "definitions": "A cluster is heaped if an atom sits on top of others, or stands over 1.2 Å above one and clearly further from the slab, so an upright one counts. Any other is called flat, and can be tilted, puckered or even three-dimensional. Either may be a saddle. One under which a bond of the slab has parted counts apart, as reacted. Reactions, alloying and defects weren't searched for. But for their difference, the energies are of the lower of flat and heaped, and a positive binding is a gain.", "known_errors": "This method missed our own marks against measurements. In r²SCAN+rVV10, dimers' binding on metals had a median error of 47% (0.09 eV; always guessing the measured median gives 34%), too strong in 6 of 14, with the right sign in 10 of 11 changes over 0.1 eV. Lone atoms' binding, nearly all on metals, had a median error of 26% (0.53 eV; always guessing the measured median gives 15%), too strong in 21 of 26, with the right sign in 48 of 62 changes over 0.1 eV. Whether the flat cluster of six is the lower gave the observed wetting in 50 of 59 pairs, and wrongly said 'wets' in 9 and 'does not wet' in 0, while guessing that metals alone are wetted gets 50. No nitride, silica or passivated face was among these. A search of twice the effort from another seed, on 25 random pairs of this sort, ended over 0.1 eV lower for 8 of 129 structures and as much higher for 1 (by at most 1.2 eV, or 11% of that one's binding against free atoms). It found 6 forms that the first hadn't, and missed 3. With a denser mesh (and a metal one layer thicker) or a wider sheet, the binding per atom of 12 clusters of four against free atoms moved by at most 0.09 eV (2%). Heaped less flat moved by at most 0.11 eV (10% of its mean size), but for one case whose new search missed the lowest heap, by 2.0 eV.", "doubts": ["Some of these results are doubtful; see the notes after them."], "energies_eV": {"heaped less flat, for the whole cluster (positive if flat is lower)": {"r²SCAN+rVV10": -0.68, "PBEsol": -0.91, "rev-vdW-DF2": -0.74}, "binding per atom, against lone adatoms": {"r²SCAN+rVV10": 1.19, "PBEsol": 1.15, "rev-vdW-DF2": 1.07}, "binding of the last atom, against a lone adatom": {"r²SCAN+rVV10": 1.3, "PBEsol": 1.34, "rev-vdW-DF2": 1.24}, "binding per atom, against free atoms": {"r²SCAN+rVV10": 2.5, "PBEsol": 2.76, "rev-vdW-DF2": 2.64}, "binding against two clusters, of 3 and 2 atoms": {"r²SCAN+rVV10": 1.35, "PBEsol": 1.6, "rev-vdW-DF2": 1.35}}, "agreement_on_the_sign": {"heaped less flat, for the whole cluster (positive if flat is lower)": "all 3 methods agree", "binding per atom, against lone adatoms": "all 3 methods agree"}, "structures_in_r²SCAN+rVV10": {"surface_cell_ang": [[10.97, 0.0], [3.31, 10.46]], "flat": {"shape": "planar", "raised_atoms": 0, "distances_between_neighbours_ang": [2.67, 2.75, 2.8, 2.81, 2.89], "each_atom's_nearest_in_the_slab_ang": ["O 3.08, O 3.43, O 3.52", "O 2.03", "O 2.02", "O 3.38", "Ti 3.01, O 3.35, O 3.35"], "heights_over_the_clean_slab's_highest_atom_but_H_ang": [2.24, 1.98, 2.0, 2.07, 1.74], "largest_move_of_a_slab_atom_but_H_ang": 0.3, "bader_charge_e": 1.0, "atoms'_Hirshfeld_moments_muB": [0.0, 0.0, 0.0, 0.0, 0.0], "moment_of_the_cell_muB": 0.0, "work_function_eV": 4.56, "binding_within_the_cluster_lifted_off_and_frozen_eV": 9.29, "binding_of_that_frozen_cluster_to_the_slab_eV": 2.52, "distance_to_its_periodic_image_ang": 6.4, "atoms_from_its_middle_ang": ["Sb -1.54 1.68 0.23", "Sb 2.38 -0.46 -0.02", "Sb 0.21 -2.37 0.00", "Sb -2.19 -0.90 0.06", "Sb 1.14 2.05 -0.27"], "nearest_slab_atoms_ang": ["O 0.38 -2.58 -2.01", "O 2.72 -0.84 -1.99", "Ti 0.82 1.79 -3.25", "O -3.43 2.64 -2.00", "O 1.32 3.67 -3.19", "O 2.79 1.66 -3.16", "O -2.01 -1.85 -3.18"]}, "heaped": {"shape": "three-dimensional", "raised_atoms": 1, "distances_between_neighbours_ang": [2.83, 2.83, 2.84, 2.87, 2.88, 2.88, 2.89, 3.63], "each_atom's_nearest_in_the_slab_ang": ["O 2.04", "O 5.32", "O 3.26", "O 3.20", "O 3.40"], "heights_over_the_clean_slab's_highest_atom_but_H_ang": [2.03, 4.46, 2.09, 2.66, 2.16], "largest_move_of_a_slab_atom_but_H_ang": 0.17, "bader_charge_e": 0.82, "atoms'_Hirshfeld_moments_muB": [0.0, 0.0, 0.0, 0.0, 0.0], "moment_of_the_cell_muB": 0.0, "work_function_eV": 4.24, "binding_within_the_cluster_lifted_off_and_frozen_eV": 10.47, "binding_of_that_frozen_cluster_to_the_slab_eV": 2.02, "distance_to_its_periodic_image_ang": 7.5, "atoms_from_its_middle_ang": ["Sb -0.76 2.06 -0.65", "Sb 0.37 -0.39 1.78", "Sb 0.55 -1.91 -0.59", "Sb -1.88 -0.47 -0.02", "Sb 1.72 0.71 -0.52"], "nearest_slab_atoms_ang": ["O -1.02 2.17 -2.68", "O -3.39 0.44 -2.70", "O 0.42 -2.30 -3.83", "O 2.78 -3.04 -2.68"]}}, "lone_adatom": {"binding_against_the_free_atom_eV": {"r²SCAN+rVV10": 1.3, "PBEsol": 1.61, "rev-vdW-DF2": 1.58}, "in_r²SCAN+rVV10": {"each_atom's_nearest_in_the_slab_ang": ["O 1.97, O 1.97"], "heights_over_the_clean_slab's_highest_atom_but_H_ang": [1.48], "largest_move_of_a_slab_atom_but_H_ang": 0.47, "bader_charge_e": 1.31, "atoms'_Hirshfeld_moments_muB": [0.8], "moment_of_the_cell_muB": 1.5, "work_function_eV": 4.06}}, "free_atom's_unpaired_electrons": {"r²SCAN+rVV10": 3.0, "PBEsol": 3.0, "rev-vdW-DF2": 3.0, "HSE06+D3(BJ)": 3.0}, "clean_slab_in_r²SCAN+rVV10": {"band_edges_from_the_vacuum_on_a_2x2_mesh_through_Gamma_eV": [-7.53, -5.3]}, "other_runs": "Those of the lone adatom, the clean slab and the other references are in this pair's record of two atoms, and each smaller cluster's in its own.", "notes_on_the_results": {"doubts": ["The program questioned the state or energy of the lone adatom in HSE06+D3(BJ) (gap_may_close, unconfirmed_state)."]}, "run_times": ["relaxations with a learned potential, and not DFT, 5 runs (131 atoms): 1 to 47 s each on one shared H100.", "search for a cluster's structures on the learned potential PET-MAD-S v1.6.0 (131 atoms): 947 s on 8 vCPUs (Intel Xeon).", "search for a cluster's structures on the learned potential PET-OMat-S v1.0.0 (131 atoms): 535 s on 8 vCPUs (Intel Xeon).", "r²SCAN+rVV10 points of a first look at a cluster, in the DFT code, 11 runs (131 atoms): 12 to 16 s each on one H100.", "r²SCAN+rVV10 points of a first look at a cluster (first steps chosen on PET-OMat-S v1.0.0, corrected to them), in the DFT code, 7 runs (131 atoms): 20 to 24 s each on one H100.", "r²SCAN+rVV10 points of a first look at a cluster (first steps chosen on PET-MAD-S v1.6.0, corrected to them), in the DFT code, 5 runs (131 atoms): 23 to 50 s each on one H100.", "r²SCAN+rVV10 points that relax a cluster (first steps chosen on PET-OMat-S v1.0.0, corrected to them), in the DFT code, 2 runs (131 atoms): 24 to 30 s each on one H100.", "r²SCAN+rVV10 points that relax a cluster, in the DFT code (131 atoms): 38 s on one H100.", "r²SCAN+rVV10 points that relax a cluster, with the search for lower states (first steps chosen on PET-OMat-S v1.0.0, corrected to them), in the DFT code, 2 runs (131 atoms): 50 to 72 s each on one H100.", "PBEsol points that relax a cluster, with the search for lower states (first steps chosen on PET-OMat-S v1.0.0, corrected to them), in the DFT code, 2 runs (131 atoms): 37 s each on one H100.", "rev-vdW-DF2 points that relax a cluster, with the search for lower states (first steps chosen on PET-OMat-S v1.0.0, corrected to them), in the DFT code, 2 runs (131 atoms): 39 to 41 s each on one H100.", "r²SCAN+rVV10 single points of a cluster lifted off its slab, with the search for lower states, in the DFT code, 2 runs (5 atoms): 11 to 16 s each on one H100."]}